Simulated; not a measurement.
{"formula": "Au2HfTe3", "space_group": "C2/m", "property": "Seebeck coefficient against doping and temperature", "of": {"carriers": "holes"}, "method": {"name": "Boltzmann equation at a constant relaxation time, on r²SCAN's bands with spin–orbit coupling and without rVV10", "program": "The DFT code and BoltzTraP2 26.3.1", "known_error": "In our tests on 18 doped crystals with gaps under 1 eV in r²SCAN, it missed 76 measured coefficients by 24 μV/K in the median, and nine in ten by under 100. Our checks add no k-points between the lines that a note describes, so a value can occasionally be off by several times what they show, above all where many bands cross near an edge, as in a supercell."}, "notes": ["Each mass is that of one parabolic band with as many holes and the same conductivity or Seebeck coefficient. Those are of the holes alone, and count the undoped crystal's own among them.", "The values without an axis are for grains of all orientations side by side. In so low a symmetry the axes are the conductivity's principal ones, which are found anew at each doping and temperature.", "While one sign of carrier conducts, the coefficient depends on how the relaxation time changes with energy, and not on its length. The second set of values has scattering in proportion to the density of states, which in doped crystals missed measurements by more, nearly always falling short, and sometimes had the wrong sign.", "The highest power factor is sought among the dopings of 10¹⁷ to 10²¹ per cm³ that give the coefficient the carriers' own sign, and leave the Fermi level within 0.5 eV of the gap.", "Doping only moves the Fermi level in the static crystal's bands, which is crude at 10²¹ per cm³. Phonon drag and polarons are left out, and whether the crystal can be so doped or so heated isn't calculated.", "The remaining notes are on the crystal's structure and ground state.", "Without spin–orbit coupling, a narrow gap in r²SCAN+rVV10 of a compound of Sb, Te, Hg or Tl can be too wide as well as too narrow."], "caution": "Some of these results are doubtful; see the notes after them.", "structure": {"cell": {"a": 20.597, "b": 4.187, "c": 7.5, "beta": 96.11}, "sites": [["Au", "4i", 0.0498, 0, 0.1507], ["Au", "4i", 0.2962, 0, 0.5438], ["Hf", "4i", 0.3537, 0, 0.9352], ["Te", "4i", 0.0938, 0, 0.8218], ["Te", "4i", 0.2457, 0, 0.1924], ["Te", "4i", 0.4248, 0, 0.6236]], "relaxed_in": "r²SCAN+rVV10", "starting_structure": "a guess, made by putting other elements into another crystal's structure, and relaxing or resizing it with learned potentials"}, "values": {"net_doping_per_cm3": [1e+18, 1e+19, 1e+20, 1e+21], "seebeck_coefficient_microvolt_per_K": {"300 K": [520, 325, 153, 45], "600 K": [23, 352, 238, 85], "900 K": [-52, 25, 249, 116]}, "seebeck_coefficient_with_scattering_by_density_of_states_microvolt_per_K": {"300 K": [437, 245, 90, 30], "600 K": [125, 310, 172, 54], "900 K": [16, 76, 202, 81]}, "seebeck_coefficient_by_axis_microvolt_per_K": {"best conducting": {"300 K": [505, 311, 140, 50], "600 K": [77, 357, 233, 92], "900 K": [-4, 70, 258, 125]}, "second": {"300 K": [544, 349, 171, 27], "600 K": [3, 348, 235, 60], "900 K": [-87, -11, 229, 92]}, "third": {"300 K": [563, 367, 188, 59], "600 K": [-129, 333, 273, 97], "900 K": [-137, -61, 252, 119]}}, "conductivity_over_relaxation_time_1e18_per_ohm_m_s": {"300 K": [0.048, 0.47, 4.1, 27], "600 K": [0.2, 0.41, 3.5, 26], "900 K": [1.4, 1.4, 3.2, 24]}, "conductivity_over_relaxation_time_by_axis_1e18_per_ohm_m_s": {"best conducting": {"300 K": [0.096, 0.93, 7.6, 47], "600 K": [0.34, 0.73, 6.1, 45], "900 K": [2.2, 2.3, 5.6, 44]}, "second": {"300 K": [0.036, 0.36, 3.6, 22], "600 K": [0.18, 0.35, 3.0, 20], "900 K": [1.2, 1.2, 2.7, 18]}, "third": {"300 K": [0.012, 0.12, 1.2, 13], "600 K": [0.096, 0.15, 1.3, 13], "900 K": [0.72, 0.69, 1.4, 12]}}, "undoped_seebeck_coefficient_microvolt_per_K": {"300 K": -63, "600 K": -69, "900 K": -60}, "undoped_seebeck_coefficient_with_scattering_by_density_of_states_microvolt_per_K": {"300 K": 178, "600 K": 52, "900 K": 9}, "undoped_seebeck_coefficient_by_axis_microvolt_per_K": {"best conducting": {"300 K": 102, "600 K": -13, "900 K": -13}, "second": {"300 K": -166, "600 K": -90, "900 K": -95}, "third": {"300 K": -462, "600 K": -216, "900 K": -145}}, "undoped_conductivity_over_relaxation_time_1e18_per_ohm_m_s": {"300 K": 0.0012, "600 K": 0.2, "900 K": 1.4}, "undoped_conductivity_over_relaxation_time_by_axis_1e18_per_ohm_m_s": {"best conducting": {"300 K": 0.002, "600 K": 0.33, "900 K": 2.2}, "second": {"300 K": 0.001, "600 K": 0.18, "900 K": 1.2}, "third": {"300 K": 0.00054, "600 K": 0.1, "900 K": 0.73}}, "undoped_carriers_of_each_sign_per_cm3": {"300 K": 1.2e+16, "600 K": 2.6e+18, "900 K": 2e+19}, "fermi_level_below_the_valence_band_top_eV": {"300 K": [-0.09, -0.03, 0.05, 0.21], "600 K": [-0.19, -0.12, 0.0, 0.2], "900 K": [-0.19, -0.17, -0.06, 0.18]}, "conductivity_mass_in_electron_masses": {"300 K": [0.59, 0.6, 0.68, 1.0], "600 K": [0.77, 0.77, 0.82, 1.1], "900 K": [0.92, 0.92, 0.95, 1.2]}, "seebeck_mass_in_electron_masses": {"300 K": [1.2, 1.2, 1.4, 1.5], "600 K": [1.4, 1.4, 1.4, 1.5], "900 K": [1.4, 1.4, 1.5, 1.4]}, "highest_power_factor_over_relaxation_time_1e10_W_per_m_K2_s": {"300 K": 9.8, "600 K": 24, "900 K": 36}, "doping_at_that_power_factor_per_cm3": {"300 K": 1e+20, "600 K": 3e+20, "900 K": 5e+20}, "seebeck_coefficient_at_that_power_factor_microvolt_per_K": {"300 K": 141, "600 K": 152, "900 K": 158}, "gap_of_these_bands_eV": 0.42}, "ground_state": {"method": "r²SCAN+rVV10", "program": "dft", "energy_above_hull_meV_per_atom": 45, "magnetic_order": "none"}, "notes_on_the_results": {"notes": ["The undoped crystal's own electrons and holes change the coefficient by 10 μV/K or more up to 10¹⁹ per cm³ at 600 K and up to 10²⁰ at 900 K, and the second set's often at heavier doping and lower temperature too. Those values, of which some even have their sign reversed, hang on the gap, and on giving electrons and holes the same relaxation time. r²SCAN usually makes a gap too narrow. HSE06 gives these bands a gap of 0.71 eV.", "The bands have a gap of 0.42 eV, against a gap of 0.44 eV without spin–orbit coupling.", "Within 0.3 eV of their top, the valence bands have maxima at the zone-boundary point k = (1, 0, 0) (one valley), at Γ (one valley, 0.01 eV lower), at a point near k = (0.52, 0, −0.06) (2 valleys, 0.12 eV lower) and at Γ (one valley, 0.26 eV lower). Here k is in the reciprocal axes of the conventional cell. Valleys with a barrier of under 15 meV between them count as one. Where two bands cross, the interpolation can make the crossing look like a valley.", "The sums count the calculated bands' states within 1.2 eV of the band edges, with BoltzTraP2's limit on the Fermi function's argument (fd._FD_XMAX) set to 60. For the second set, our script finds the mean squared velocity at each energy in bins of 0.005 meV, on up to eight randomly shifted k-meshes.", "BoltzTraP2 interpolated the bands from 1,075 k-points that symmetry leaves distinct, and misses further points near the edges by about 1 meV. The crystal's lattice planes lie up to 10.2 Å apart, so each k-point near a band edge was put on a line of 12 across the zone, at right angles to those planes. As a check, the sums were repeated with lines of half as many, and with a Fourier series that is smoother from one line to the next, each time with other random shifts. That changes the given tables of Seebeck coefficients and conductivities by 2% or less, with a coefficient's size taken as at least 86 μV/K and at most 500.", "The undoped values hang on the gap, and the coefficient above all on the assumption that electrons and holes have the same relaxation time. At 300, 600 and 900 K the two sets disagree even in its sign, so the bands alone don't settle it. At 300 K they hold only for a perfect crystal, since a real one's defects can outnumber so few carriers."]}, "run_times": {"this_property": ["r²SCAN single point, 2 runs (12 atoms): 10 s (36 k-points) and 36 s (135 k-points) on 4 vCPUs (AMD EPYC).", "r²SCAN single point with band energies, 2 runs (12 atoms, 80 k-points): 9 s (bands at 31 k-points) and 18 s (bands at 131 k-points) on 16 vCPUs (AMD EPYC).", "r²SCAN single point with band energies (12 atoms, 80 k-points, bands at 25 k-points): 25 s on 4 vCPUs (AMD EPYC).", "r²SCAN+SOC single point with band energies, 5 runs (12 atoms, 60 k-points): from 42 s (bands at 121 k-points) to 2.5 min (bands at 91 k-points) on 16 vCPUs, summing to 8.0 min.", "r²SCAN+SOC single point with band energies, 4 runs (12 atoms, 60 k-points): from 3.4 min (bands at 162 k-points) to 14 min (bands at 161 k-points) on 16 vCPUs (Intel Xeon), summing to 29 min.", "BoltzTraP2, band interpolation and Boltzmann transport, 3 runs (12 atoms, 11 bands): from 18 s to 23 s (both of those: 1,075 irreducible k-points) on 4 vCPUs (Intel Xeon), summing to 61 s.", "BoltzTraP2, band interpolation and search for valleys (12 atoms, 11 bands, 434 irreducible k-points): 5 s on 4 vCPUs (Intel Xeon).", "Together these used 10 vCPU-hours."]}}